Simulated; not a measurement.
{"material": "F-43m GaP(110) on Pm-3m SrZrO₃(100)", "family": "junctions of semiconductors and insulators", "design": {"substrate": "SrZrO3 Pm-3m", "film": "GaP", "fit": 1}, "method": "One abrupt interface between two stoichiometric slabs in vacuum, at 0 K, with the film strained to the substrate. Indices are on the axes of each space group's standard setting. Each crystal was relaxed beforehand in r²SCAN+rVV10 in VASP. The learned potential PET-MAD ranked its faces and endings, and with D3 chose the arrangement, and but for magnetic metals and some other magnets set the film's thinning and inner displacements and each slab's far face, which DFT holds as they are. r²SCAN+rVV10 in our DFT code (PAW, 480 eV, dipole correction) relaxed up to 6 Å on each side of the interface, and the same atoms of each slab alone, for up to three pairs of endings. The values are those of the pair with the highest work of separation less the cost of its two cuts, which is the potential's less what the bare slabs gain in DFT. Band edges are those of the unstrained bulk crystals in HSE06, plus any spin–orbit shift from r²SCAN in VASP, lined up by the atoms' potentials in each slab's middle, and followed to the interface along any field there.", "check_against_measurements": {"summary": "The valence offsets were compared with published measurements on 103 pairs, whatever face was measured, and the conduction offsets on 40, many of them derived from measured gaps. They were 0.91 and 0.93 eV off (root mean square). Half of the valence offsets were within 0.38 eV, but 19 missed by over 1 eV, and the worst by 3.9 eV. Sorted afterwards, those with a face that is said to be made neutral by a partly filled plane, or with a warning of a field, did no better than predicting no change, and those with a gap of over 6 eV were about 1.2 eV off. The work and the dipole are unchecked. About a fifth of the library was added after this comparison: most of its magnets, ordered alloys and semimetals, every crystal of over 24 atoms, and those with Pr, Nd or a noble gas.", "properties": {"valence offset": {"bar": "missed, with a mean error in a change of 0.92 eV, against a bar of 0.35 and 1.76 for predicting no change", "least_change_taken_as_resolved": "0.95 eV"}, "conduction offset": {"bar": "missed, with a mean error in a change of 0.70 eV, against a bar of 0.35 and 1.42 for predicting no change", "least_change_taken_as_resolved": "0.95 eV"}}}, "known_limit": "Our DFT code often warns that a k-mesh, which is shifted off Γ, lacks the crystal's symmetry. For 107 bulk crystals with that warning, the HSE06 gaps were within 0.1 eV of VASP's. Its effect on the slabs is untested.", "warnings": ["Nothing tests how far the two crystals would react in time, or whether this interface could be grown. Other faces, endings or oxygen contents can give very different values."], "substrate": {"formula": "SrZrO3", "space_group": "Pm-3m", "lattice_lengths_A": [4.14, 4.14, 4.14], "face": "(100)", "cells_in_the_ending": 1, "outer_planes_before_relaxing": "ZrO₂, SrO at 2.1 Å", "on_the_relaxed_bare_face": "each element's outermost atom lies at a depth of 0.0 Å for O, 0.5 Å for Zr and 2.2 Å for Sr", "hse06_gap_eV": 4.85, "r2scan_rvv10_gap_without_spin_orbit_coupling_eV": 3.9, "spin_orbit_coupling_included": true, "bare_ionisation_energy_eV": 6.11, "bare_electron_affinity_eV": 1.26}, "film": {"formula": "GaP", "space_group": "F-43m", "lattice_lengths_A": [5.434, 5.434, 5.434], "face": "(110)", "cells_in_the_ending": 1, "outer_planes_before_relaxing": "GaP, GaP at 1.9 Å", "on_the_relaxed_bare_face": "each element's outermost atom lies at a depth of 0.0 Å for P and 0.6 Å for Ga", "note": "The lattice lengths are the unstrained crystal's, and the bare levels the strained film's.", "hse06_gap_eV": 2.21, "r2scan_rvv10_gap_without_spin_orbit_coupling_eV": 1.79, "spin_orbit_coupling_included": true, "bare_ionisation_energy_eV": 5.72, "bare_electron_affinity_eV": 3.5}, "fit": "5 cells of GaP(110) on 6 of SrZrO₃(100), with [1-11] along [012], in 102.8 Å² and 250 atoms; the film is strained by +2.2% and −3.6% in the plane and −0.1% along its normal", "values": {"valence_offset_eV": 1.76, "conduction_offset_eV": -0.88, "work_of_separation_J_per_m2": 0.83, "shortest_distance_across_A": 1.89, "interface_dipole_eV": 1.36, "alignment": "straddling (type I), with the lower conduction edge in GaP and the higher valence edge in GaP"}, "standard_errors": {}, "definitions": {"valence_offset_eV": "The film's valence edge less the substrate's.", "conduction_offset_eV": "The film's conduction edge less the substrate's.", "work_of_separation_J_per_m2": "The energy to part the interface into two relaxed slabs, with the film still strained.", "shortest_distance_across_A": "The shortest distance between an atom of the substrate and one of the film.", "interface_dipole_eV": "How far joining raises the film's levels against the substrate's, from where a common vacuum level puts them."}, "search": ["the learned potential PET-MAD, with D3's dispersion, relaxed 32 placings of 2 pairs of endings, and has a work of separation of 0.85 J/m² for this one", "SrZrO₃ ends, before relaxing and in one cell of its face, in ZrO₂, SrO at 2.1 Å", "GaP ends, before relaxing and in one cell of its face, in GaP, GaP at 1.9 Å"], "other_endings": ["in the same DFT with SrZrO₃ ending in SrO, ZrO₂ at 2.1 Å, which ranks 0.08 J/m² behind: valence offset +1.84 eV, conduction offset −0.79 eV, dipole +2.20 eV and work of separation 0.72 J/m², with a bare ionisation energy of 5.36 eV for SrZrO₃ and Ga–O nearest across (its joined cell's furthest atom, of O, moved 0.88 Å)"], "bonding": "shortest distance across 1.89 Å (Ga–O, the film's atom first); contacts within 1.17 times their covalent radii and 0.7 Å of both atoms' shortest: Ga–O 1.9 per nm² at 1.89–1.90 Å, P–Zr 3.9 per nm² at 2.81–3.18 Å, Ga–Zr 1.0 per nm² at 3.39 Å", "structure": {"cell_A": [[4.14, 8.28, 0.0], [-8.28, 8.28, 0.0], [0.0, 0.0, 51.84]], "symbols": "Sr O Zr O O Sr O Zr O O Sr O Zr O O Sr O Zr O O Sr O Zr O O Sr O Zr O O Sr O Zr O O Sr O Zr O O Sr O Zr O O Sr O Zr O O Sr O Zr O O Sr O Zr O O Sr O Zr O O Sr O Zr O O Sr O Zr O O Sr O Zr O O Sr O Zr O O Sr O Zr O O Sr O Zr O O Sr O Zr O O Sr O Zr O O Sr O Zr O O Sr O Zr O O Sr O Zr O O Sr O Zr O O Sr O Zr O O Sr O Zr O O Sr O Zr O O Sr O Zr O O Sr O Zr O O Ga P Ga P Ga P Ga P Ga P Ga P Ga P Ga P Ga P Ga P Ga P Ga P Ga P Ga P Ga P Ga P Ga P Ga P Ga P Ga P Ga P Ga P Ga P Ga P Ga P Ga P Ga P Ga P Ga P Ga P Ga P Ga P Ga P Ga P Ga P Ga P Ga P Ga P Ga P Ga P Ga P Ga P Ga P Ga P Ga P Ga P Ga P Ga P Ga P Ga P", "substrate_atoms": 150, "positions_from_the_learned_potential_A": [[-4.13, 4.15, 6.93], [-2.09, 6.19, 6.62], [-2.07, 6.21, 8.64], [-4.14, 6.2, 8.7], [-2.07, 4.14, 8.7], [-0.0, 12.42, 10.84], [-2.07, 6.21, 10.78], [-2.07, 6.21, 12.83], [-4.14, 6.21, 12.83], [-2.07, 4.14, 12.83], [-4.14, 4.14, 14.9], [-2.07, 6.21, 14.9], [-2.07, 6.21, 16.97], [-4.14, 6.21, 16.97], [-2.07, 4.14, 16.97], [-4.14, 4.14, 19.04], [-2.07, 6.21, 19.04], [-2.05, 6.17, 21.09], [-4.13, 6.53, 21.13], [-2.46, 4.16, 20.84], [-0.05, 12.44, 23.14], [-1.85, 5.74, 23.18], [-2.03, 6.27, 25.09], [-4.08, 6.13, 24.81], [-1.98, 4.22, 25.88], [-4.13, 8.29, 6.93], [-2.09, 10.33, 6.62], [-2.07, 10.35, 8.64], [-4.14, 10.34, 8.7], [-2.07, 8.28, 8.7], [-4.14, 8.28, 10.84], [-2.07, 10.35, 10.78], [-2.07, 10.35, 12.83], [-4.14, 10.35, 12.83], [-2.07, 8.28, 12.83], [-4.14, 8.28, 14.9], [-2.07, 10.35, 14.9], [-2.07, 10.35, 16.97], [-4.14, 10.35, 16.97], [-2.07, 8.28, 16.97], [-4.14, 8.28, 19.04], [-2.07, 10.35, 19.04], [-2.09, 10.3, 21.11], [-4.13, 10.0, 20.87], [-1.8, 8.22, 21.22], [-4.23, 8.24, 23.15], [-2.62, 10.5, 23.17], [-2.1, 10.31, 25.08], [-4.19, 10.07, 25.99], [-2.12, 8.24, 24.54], [-4.13, 12.43, 6.93], [-2.09, 14.47, 6.62], [-2.07, 14.49, 8.64], [-4.14, 14.48, 8.7], [-2.07, 12.42, 8.7], [-4.14, 12.42, 10.84], [-2.07, 14.49, 10.78], [-2.07, 14.49, 12.83], [-4.14, 14.49, 12.83], [-2.07, 12.42, 12.83], [-4.14, 12.42, 14.9], [-2.07, 14.49, 14.9], [-2.07, 14.49, 16.97], [-4.14, 14.49, 16.97], [-2.07, 12.42, 16.97], [-4.14, 12.42, 19.04], [-2.07, 14.49, 19.04], [-6.2, 6.23, 21.09], [-4.14, 14.43, 21.15], [-2.0, 12.39, 21.03], [-4.12, 12.55, 23.14], [-1.99, 14.38, 23.12], [-6.16, 6.17, 25.16], [-4.11, 14.57, 24.75], [-2.13, 12.36, 25.12], [-8.27, 8.29, 6.93], [-6.23, 10.33, 6.62], [-6.21, 10.35, 8.64], [-0.0, 2.06, 8.7], [-6.21, 8.28, 8.7], [-4.14, 16.56, 10.84], [-6.21, 10.35, 10.78], [-6.21, 10.35, 12.83], [0.0, 2.07, 12.83], [-6.21, 8.28, 12.83], [0.0, 0.0, 14.9], [-6.21, 10.35, 14.9], [-6.21, 10.35, 16.97], [0.0, 2.07, 16.97], [-6.21, 8.28, 16.97], [0.0, 0.0, 19.04], [-6.21, 10.35, 19.04], [-6.17, 10.35, 21.1], [0.01, 2.38, 21.18], [-6.53, 8.3, 21.12], [-8.17, 8.24, 23.23], [-5.83, 10.32, 23.2], [-6.24, 10.36, 25.17], [0.02, 2.08, 24.85], [-6.23, 8.28, 24.95], [0.01, 4.15, 6.93], [2.05, 6.19, 6.62], [2.07, 6.21, 8.64], [-0.0, 6.2, 8.7], [2.07, 4.14, 8.7], [-0.0, 4.14, 10.84], [2.07, 6.21, 10.78], [2.07, 6.21, 12.83], [0.0, 6.21, 12.83], [2.07, 4.14, 12.83], [0.0, 4.14, 14.9], [2.07, 6.21, 14.9], [2.07, 6.21, 16.97], [0.0, 6.21, 16.97], [2.07, 4.14, 16.97], [0.0, 4.14, 19.04], [2.07, 6.21, 19.04], [2.09, 6.2, 21.07], [0.01, 5.9, 20.94], [-5.92, 12.39, 21.1], [0.11, 4.13, 23.17], [1.82, 6.19, 23.1], [2.11, 6.19, 25.05], [0.06, 6.28, 25.2], [-6.08, 12.42, 24.84], [0.01, 8.29, 6.93], [2.05, 10.33, 6.62], [2.07, 10.35, 8.64], [-0.0, 10.34, 8.7], [2.07, 8.28, 8.7], [-0.0, 8.28, 10.84], [2.07, 10.35, 10.78], [-2.07, 2.07, 12.83], [-0.0, 10.35, 12.83], [2.07, 8.28, 12.83], [0.0, 8.28, 14.9], [-2.07, 2.07, 14.9], [-2.07, 2.07, 16.97], [-0.0, 10.35, 16.97], [2.07, 8.28, 16.97], [0.0, 8.28, 19.04], [-2.07, 2.07, 19.04], [-2.09, 2.15, 21.13], [-0.02, 10.26, 21.33], [2.11, 8.32, 21.15], [0.04, 8.23, 23.18], [-2.07, 2.64, 23.18], [2.07, 10.31, 25.07], [-0.08, 10.34, 24.79], [2.12, 8.35, 24.75], [-6.84, 10.35, 44.6], [-4.65, 10.12, 45.22], [-4.11, 9.04, 43.18], [0.66, 3.64, 43.09], [-7.0, 10.68, 41.16], [-4.71, 10.23, 41.2], [-4.11, 9.03, 39.27], [0.66, 3.63, 39.27], [-7.01, 10.69, 37.35], [-4.72, 10.25, 37.35], [-4.11, 9.03, 35.43], [0.66, 3.63, 35.43], [-7.01, 10.69, 33.51], [-4.72, 10.25, 33.51], [-4.11, 9.05, 31.56], [0.65, 3.63, 31.62], [-6.97, 10.72, 29.71], [-4.7, 10.24, 29.62], [-4.06, 9.08, 27.63], [0.81, 3.46, 27.68], [-1.04, 7.04, 44.6], [1.14, 6.81, 45.22], [1.68, 5.73, 43.18], [-1.82, 8.6, 43.09], [-1.21, 7.37, 41.16], [1.09, 6.92, 41.2], [1.68, 5.72, 39.27], [-1.82, 8.6, 39.27], [-1.21, 7.38, 37.35], [1.08, 6.94, 37.35], [1.68, 5.72, 35.43], [-1.82, 8.6, 35.43], [-1.21, 7.38, 33.51], [1.08, 6.94, 33.51], [1.69, 5.7, 31.66], [-1.83, 8.6, 31.59], [-1.28, 7.39, 29.65], [1.02, 6.94, 29.77], [1.82, 5.39, 28.29], [-1.8, 8.47, 27.6], [-3.52, 12.01, 44.6], [-1.34, 11.78, 45.22], [-0.8, 10.7, 43.18], [-4.31, 13.57, 43.09], [-3.69, 12.34, 41.16], [-1.4, 11.89, 41.2], [-0.8, 10.69, 39.27], [-4.31, 13.56, 39.27], [-3.7, 12.35, 37.35], [-1.41, 11.91, 37.35], [-0.8, 10.69, 35.43], [-4.31, 13.56, 35.43], [-3.7, 12.35, 33.51], [-1.41, 11.91, 33.51], [-0.82, 10.7, 31.6], [-4.3, 13.54, 31.59], [-3.73, 12.34, 29.62], [-1.42, 11.94, 29.65], [-0.61, 10.33, 28.19], [-4.28, 13.57, 27.62], [2.27, 8.7, 44.6], [-7.96, 8.47, 45.22], [-3.28, 15.66, 43.18], [1.49, 10.26, 43.09], [2.11, 9.02, 41.16], [-8.02, 8.58, 41.2], [-3.28, 15.66, 39.27], [1.49, 10.25, 39.27], [2.1, 9.03, 37.35], [-8.03, 8.6, 37.35], [-3.28, 15.66, 35.43], [1.49, 10.25, 35.43], [2.1, 9.03, 33.51], [-8.03, 8.6, 33.51], [-3.23, 15.61, 31.67], [1.47, 10.28, 31.62], [2.12, 8.99, 29.77], [-8.04, 8.66, 29.85], [-3.2, 15.44, 28.32], [1.61, 10.08, 27.8], [-4.35, 5.38, 44.6], [-2.17, 5.16, 45.22], [-1.63, 4.07, 43.18], [-5.14, 6.95, 43.09], [-4.52, 5.71, 41.16], [-2.22, 5.27, 41.2], [-1.63, 4.07, 39.27], [-5.13, 6.94, 39.27], [-4.53, 5.72, 37.35], [-2.24, 5.29, 37.35], [-1.63, 4.07, 35.43], [-5.13, 6.94, 35.43], [-4.53, 5.72, 33.51], [-2.24, 5.29, 33.51], [-1.64, 4.1, 31.54], [-5.09, 6.92, 31.56], [-4.49, 5.75, 29.56], [-2.21, 5.26, 29.54], [-1.49, 3.89, 27.69], [-5.18, 6.99, 27.68]], "relaxed_positions_A": [[-4.13, 4.15, 6.93], [-2.09, 6.19, 6.62], [-2.07, 6.21, 8.64], [-4.14, 6.2, 8.7], [-2.07, 4.14, 8.7], [0.0, 12.42, 10.84], [-2.07, 6.21, 10.78], [-2.07, 6.21, 12.83], [-4.14, 6.21, 12.83], [-2.07, 4.14, 12.83], [-4.14, 4.14, 14.9], [-2.07, 6.21, 14.9], [-2.07, 6.21, 16.97], [-4.14, 6.21, 16.97], [-2.07, 4.14, 16.97], [-4.14, 4.14, 19.04], [-2.07, 6.21, 19.04], [-2.05, 6.16, 21.09], [-4.13, 6.5, 21.14], [-2.44, 4.15, 20.85], [-0.03, 12.45, 23.13], [-1.84, 5.74, 23.18], [-2.03, 6.26, 25.09], [-4.08, 6.13, 24.81], [-2.0, 4.22, 25.91], [-4.13, 8.29, 6.93], [-2.09, 10.33, 6.62], [-2.07, 10.35, 8.64], [-4.14, 10.34, 8.7], [-2.07, 8.28, 8.7], [-4.14, 8.28, 10.84], [-2.07, 10.35, 10.78], [-2.07, 10.35, 12.83], [-4.14, 10.35, 12.83], [-2.07, 8.28, 12.83], [-4.14, 8.28, 14.9], [-2.07, 10.35, 14.9], [-2.07, 10.35, 16.97], [-4.14, 10.35, 16.97], [-2.07, 8.28, 16.97], [-4.14, 8.28, 19.04], [-2.07, 10.35, 19.04], [-2.09, 10.3, 21.11], [-4.13, 10.02, 20.87], [-1.83, 8.22, 21.23], [-4.22, 8.23, 23.15], [-2.62, 10.5, 23.17], [-2.11, 10.31, 25.06], [-4.18, 10.07, 26.02], [-2.11, 8.24, 24.56], [-4.13, 12.43, 6.93], [-2.09, 14.47, 6.62], [-2.07, 14.49, 8.64], [-4.14, 14.48, 8.7], [-2.07, 12.42, 8.7], [-4.14, 12.42, 10.84], [-2.07, 14.49, 10.78], [-2.07, 14.49, 12.83], [-4.14, 14.49, 12.83], [-2.07, 12.42, 12.83], [-4.14, 12.42, 14.9], [-2.07, 14.49, 14.9], [-2.07, 14.49, 16.97], [-4.14, 14.49, 16.97], [-2.07, 12.42, 16.97], [-4.14, 12.42, 19.04], [-2.07, 14.49, 19.04], [-6.21, 6.22, 21.09], [-4.14, 14.43, 21.15], [-1.99, 12.39, 21.04], [-4.12, 12.55, 23.14], [-2.0, 14.4, 23.13], [-6.16, 6.16, 25.15], [-4.12, 14.57, 24.77], [-2.14, 12.36, 25.13], [-8.27, 8.29, 6.93], [-6.23, 10.33, 6.62], [-6.21, 10.35, 8.64], [-0.0, 2.06, 8.7], [-6.21, 8.28, 8.7], [-4.14, 16.56, 10.84], [-6.21, 10.35, 10.78], [-6.21, 10.35, 12.83], [0.0, 2.07, 12.83], [-6.21, 8.28, 12.83], [0.0, 0.0, 14.9], [-6.21, 10.35, 14.9], [-6.21, 10.35, 16.97], [0.0, 2.07, 16.97], [-6.21, 8.28, 16.97], [0.0, 0.0, 19.04], [-6.21, 10.35, 19.04], [-6.17, 10.34, 21.1], [0.0, 2.34, 21.2], [-6.5, 8.29, 21.12], [-8.15, 8.25, 23.24], [-5.83, 10.31, 23.2], [-6.23, 10.36, 25.18], [0.03, 2.09, 24.87], [-6.22, 8.28, 24.99], [0.01, 4.15, 6.93], [2.05, 6.19, 6.62], [2.07, 6.21, 8.64], [-0.0, 6.2, 8.7], [2.07, 4.14, 8.7], [0.0, 4.14, 10.84], [2.07, 6.21, 10.78], [2.07, 6.21, 12.83], [0.0, 6.21, 12.83], [2.07, 4.14, 12.83], [0.0, 4.14, 14.9], [2.07, 6.21, 14.9], [2.07, 6.21, 16.97], [0.0, 6.21, 16.97], [2.07, 4.14, 16.97], [0.0, 4.14, 19.04], [2.07, 6.21, 19.04], [2.08, 6.2, 21.07], [0.01, 5.92, 20.94], [-5.96, 12.39, 21.11], [0.12, 4.13, 23.17], [1.79, 6.19, 23.1], [2.11, 6.19, 25.04], [0.06, 6.26, 25.26], [-6.07, 12.42, 24.85], [0.01, 8.29, 6.93], [2.05, 10.33, 6.62], [2.07, 10.35, 8.64], [-0.0, 10.34, 8.7], [2.07, 8.28, 8.7], [0.0, 8.28, 10.84], [2.07, 10.35, 10.78], [-2.07, 2.07, 12.83], [0.0, 10.35, 12.83], [2.07, 8.28, 12.83], [0.0, 8.28, 14.9], [-2.07, 2.07, 14.9], [-2.07, 2.07, 16.97], [0.0, 10.35, 16.97], [2.07, 8.28, 16.97], [0.0, 8.28, 19.04], [-2.07, 2.07, 19.04], [-2.09, 2.14, 21.13], [-0.02, 10.26, 21.34], [2.11, 8.31, 21.15], [0.04, 8.23, 23.17], [-2.07, 2.64, 23.18], [2.07, 10.32, 25.08], [-0.08, 10.34, 24.83], [2.12, 8.35, 24.76], [-6.84, 10.36, 44.64], [-4.65, 10.13, 45.26], [-4.11, 9.05, 43.22], [0.66, 3.64, 43.12], [-7.0, 10.69, 41.2], [-4.71, 10.24, 41.24], [-4.11, 9.04, 39.31], [0.66, 3.64, 39.3], [-7.01, 10.7, 37.39], [-4.72, 10.26, 37.39], [-4.11, 9.04, 35.47], [0.66, 3.64, 35.47], [-7.01, 10.7, 33.55], [-4.72, 10.26, 33.55], [-4.12, 9.05, 31.59], [0.65, 3.63, 31.64], [-6.98, 10.73, 29.71], [-4.7, 10.24, 29.64], [-4.05, 9.08, 27.64], [0.8, 3.44, 27.67], [-1.04, 7.05, 44.64], [1.14, 6.82, 45.26], [1.68, 5.74, 43.22], [-1.83, 8.61, 43.12], [-1.21, 7.37, 41.2], [1.08, 6.93, 41.24], [1.68, 5.73, 39.31], [-1.82, 8.6, 39.3], [-1.22, 7.38, 37.39], [1.07, 6.95, 37.39], [1.68, 5.73, 35.47], [-1.82, 8.6, 35.47], [-1.22, 7.38, 33.55], [1.07, 6.95, 33.55], [1.69, 5.7, 31.68], [-1.83, 8.6, 31.62], [-1.27, 7.4, 29.67], [1.03, 6.94, 29.78], [1.82, 5.36, 28.32], [-1.79, 8.45, 27.62], [-3.53, 12.01, 44.64], [-1.34, 11.79, 45.26], [-0.8, 10.7, 43.22], [-4.31, 13.58, 43.12], [-3.69, 12.34, 41.2], [-1.4, 11.9, 41.24], [-0.8, 10.7, 39.31], [-4.31, 13.57, 39.3], [-3.7, 12.35, 37.39], [-1.41, 11.92, 37.39], [-0.8, 10.7, 35.47], [-4.31, 13.57, 35.47], [-3.7, 12.35, 33.55], [-1.41, 11.92, 33.55], [-0.82, 10.71, 31.62], [-4.3, 13.55, 31.62], [-3.74, 12.34, 29.66], [-1.43, 11.94, 29.67], [-0.61, 10.33, 28.2], [-4.28, 13.53, 27.64], [2.27, 8.7, 44.64], [-7.97, 8.47, 45.26], [-3.29, 15.67, 43.22], [1.49, 10.27, 43.12], [2.1, 9.03, 41.2], [-8.02, 8.58, 41.24], [-3.29, 15.66, 39.31], [1.49, 10.26, 39.3], [2.1, 9.04, 37.39], [-8.03, 8.6, 37.39], [-3.29, 15.66, 35.47], [1.49, 10.26, 35.47], [2.1, 9.04, 33.55], [-8.03, 8.6, 33.55], [-3.24, 15.62, 31.69], [1.47, 10.28, 31.65], [2.11, 9.0, 29.79], [-8.04, 8.66, 29.86], [-3.2, 15.43, 28.33], [1.6, 10.09, 27.83], [-4.35, 5.39, 44.64], [-2.17, 5.16, 45.26], [-1.63, 4.08, 43.22], [-5.14, 6.95, 43.12], [-4.52, 5.72, 41.2], [-2.23, 5.27, 41.24], [-1.63, 4.07, 39.31], [-5.14, 6.95, 39.3], [-4.53, 5.73, 37.39], [-2.24, 5.29, 37.39], [-1.63, 4.07, 35.47], [-5.14, 6.95, 35.47], [-4.53, 5.73, 33.55], [-2.24, 5.29, 33.55], [-1.64, 4.1, 31.57], [-5.09, 6.92, 31.59], [-4.5, 5.76, 29.58], [-2.21, 5.27, 29.56], [-1.51, 3.9, 27.7], [-5.17, 6.98, 27.68]], "largest_force_eV_per_A": 0.078}, "run_times": ["structure search with the learned potential PET-MAD and D3 (250 atoms): 579 s on 16 vCPUs (Intel Xeon).", "r²SCAN+rVV10 potentials and edges of a bulk crystal in our DFT code, 2 runs (2 to 5 atoms): 3 to 4 s each on 16 vCPUs (AMD EPYC).", "HSE06 band edges of a bulk crystal in our DFT code, 2 runs (2 to 5 atoms): 7 to 8 s each on 16 vCPUs (AMD EPYC, Intel Xeon).", "r²SCAN+rVV10 relaxation of a slab in our DFT code, 5 runs (100 to 250 atoms): 45 to 1,162 s each on 16 vCPUs (Intel Xeon).", "r²SCAN+rVV10 single point of a slab in our DFT code, 2 runs (250 atoms): 326 to 344 s each on 60 vCPUs (Intel Xeon).", "r²SCAN+rVV10 single point of a slab in our DFT code, 3 runs (100 to 150 atoms): 99 to 247 s each on 16 vCPUs (Intel Xeon)."]}